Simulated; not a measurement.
{"material": "Fm-3m Ir(100) on I4mm Pb₂ZrTiO₆(110) [perovskite (100)]", "family": "metals on semiconductors and insulators", "design": {"substrate": "Pb2ZrTiO6", "film": "Ir", "fit": 1}, "method": "One abrupt interface between two stoichiometric slabs in vacuum, at 0 K, with the film strained to the substrate. Indices are on the axes of each space group's standard setting. Each crystal was relaxed beforehand in r²SCAN+rVV10 in VASP. The learned potential PET-MAD ranked its faces and endings, and with D3 chose the arrangement, and but for magnetic metals and some other magnets set the film's thinning and inner displacements and each slab's far face, which DFT holds as they are. r²SCAN+rVV10 in our DFT code (PAW, 480 eV, dipole correction) relaxed up to 6 Å on each side of the interface, and the same atoms of each slab alone, for up to three pairs of endings. The values are those of the pair with the highest work of separation less the cost of its two cuts, which is the potential's less what the bare slabs gain in DFT. Band edges are those of the unstrained bulk crystals in HSE06, plus any spin–orbit shift, lined up by the atoms' potentials in each slab's middle, and followed to the interface along any field there. The spin–orbit shifts of Pb₂ZrTiO₆ are HSE06's own, on that build. They're how far the whole zone's edges move, against the mean potential, when the coupling is turned on.", "check_against_measurements": {"summary": "The barriers were compared with published measurements on 249 pairs, whatever face was measured and with a pair's two barriers related by its measured gap, and were 0.45 eV off for electrons and 0.53 for holes (root mean square), with the largest misses on wide gaps. Their differences between two substrates under one metal beat predicting none, though for electrons only narrowly without the gaps of over 5 eV, but those between two metals on one substrate didn't: they were 0.44 eV off against 0.38, though 70% of those measured at 0.2 eV or more had the right sign. The works were compared with those of 62 pairs, mostly from liquid drops on ceramics or glass and then raised by 28% (the median by which the solid metals' calculated surface energies exceed their liquids' measured surface tensions), and were 0.76 J/m² too high on average, most of all on nitrides, SiC and diamond, and their differences were worse than predicting none (1.04 against 0.54 J/m²). The dipole is unchecked. Where two metals' barriers were calculated to differ by 0.65 eV or more, the measured difference was typically a third of that, so a ranking of metals is the calculation's, and may not hold in real contacts. The 25 electron barriers that were calculated at 0.6 eV or less, with 1.5 eV or more for holes, were 0.5 eV too low on average. About a fifth of the library was added after this comparison: most of its magnets, ordered alloys and semimetals, every crystal of over 24 atoms, and those with Pr, Nd or a noble gas. Eleven electron barriers with those metals, seven of them Cr's, were then 0.77 eV off, or 0.43 without Cr on BN, which was 2.2 eV too low. Three more were stopped unfinished.", "properties": {"electron barrier": {"bar": "missed, with an error in a change of substrate of 0.63 eV, against a bar of 0.40 and 1.31 for predicting no change", "least_change_taken_as_resolved": "0.65 eV"}, "hole barrier": {"bar": "missed, with an error in a change of substrate of 0.80 eV, against a bar of 0.40 and 1.71 for predicting no change", "least_change_taken_as_resolved": "0.8 eV"}}, "failed": {"a barrier's change between two metals on one substrate": "an error of 0.44 eV, against a bar of 0.40 and 0.38 for predicting no change", "work of separation": "an error in a change of 1.04 J/m², against a bar of 0.45 and 0.54 for predicting no change"}}, "known_limit": "Against measurements of liquid metals on crystals with a gap, this method's works of separation did worse than predicting no change. They are those of ideal, clean faces, and can be many times the measured ones, above all on diamond, SiC and nitrides. Our DFT code often warns that a k-mesh, which is shifted off Γ, lacks the crystal's symmetry. For 107 bulk crystals with that warning, the HSE06 gaps were within 0.1 eV of VASP's. Its effect on the slabs is untested.", "warnings": ["Pb₂ZrTiO₆ is a small ordered cell, which stands for a crystal whose mixed atoms are usually disordered. Its gap and band edges may differ from a random one's by a few tenths of an eV.", "Nothing tests how far the two crystals would react in time, or whether this interface could be grown. Other faces, endings or oxygen contents can give very different values."], "caution": "Some of these results are doubtful; see the notes after them.", "substrate": {"formula": "Pb2ZrTiO6", "space_group": "I4mm", "lattice_lengths_A": [5.683, 5.683, 8.287], "face": "(110)", "cells_in_the_ending": 1, "outer_planes_before_relaxing": "ZrTiO₄, Pb₂O₂ at 2.0 Å", "on_the_relaxed_bare_face": "each element's outermost atom lies at a depth of 0.0 Å for O, 0.3 Å for Zr, 0.3 Å for Ti and 1.6 Å for Pb", "hse06_gap_eV": 3.11, "r2scan_rvv10_gap_without_spin_orbit_coupling_eV": 2.58, "spin_orbit_coupling_included": true, "bare_ionisation_energy_eV": 6.21, "bare_electron_affinity_eV": 3.09}, "film": {"formula": "Ir", "space_group": "Fm-3m", "lattice_lengths_A": [3.833, 3.833, 3.833], "face": "(100)", "cells_in_the_ending": 1, "outer_planes_before_relaxing": "Ir, Ir at 1.9 Å", "note": "The lattice lengths are the unstrained crystal's, and the bare levels the strained film's.", "bare_work_function_eV": 5.72}, "fit": "9 cells of Ir(100) on 2 of Pb₂ZrTiO₆(110), with [01-1] along [1-10], in 66.6 Å² and 163 atoms; the film is strained by +1.9% and −1.1% in the plane and −0.2% along its normal", "values": {"electron_barrier_eV": 1.31, "hole_barrier_eV": 1.8, "work_of_separation_J_per_m2": 1.8, "shortest_distance_across_A": 2.07, "interface_dipole_eV": 1.31}, "standard_errors": {}, "definitions": {"electron_barrier_eV": "The substrate's conduction edge less the Fermi level.", "hole_barrier_eV": "The Fermi level less the substrate's valence edge.", "work_of_separation_J_per_m2": "The energy to part the interface into two relaxed slabs, with the film still strained.", "shortest_distance_across_A": "The shortest distance between an atom of the substrate and one of the film.", "interface_dipole_eV": "How far joining raises the film's levels against the substrate's, from where a common vacuum level puts them."}, "search": ["the learned potential PET-MAD, with D3's dispersion, relaxed 32 placings of 2 pairs of endings, and has a work of separation of 1.60 J/m² for this one", "Pb₂ZrTiO₆ ends, before relaxing and in one cell of its face, in ZrTiO₄, Pb₂O₂ at 2.0 Å", "Pb₂ZrTiO₆'s indices are on its ordered cell's axes, and its (110) is the (100) face of its parent perovskite"], "other_endings": ["in the same DFT with Pb₂ZrTiO₆ ending in Pb₂O₂, ZrTiO₄ at 2.1 Å, which ranks 0.46 J/m² behind: electron barrier 1.12 eV, hole barrier 1.99 eV, dipole +2.10 eV and work of separation 1.38 J/m², with a bare ionisation energy of 5.60 eV for Pb₂ZrTiO₆ and Ir–O nearest across (its joined cell's furthest atom, of O, moved 0.45 Å)"], "bonding": "shortest distance across 2.07 Å (Ir–O, the film's atom first); contacts within 1.17 times their covalent radii and 0.7 Å of both atoms' shortest: Ir–O 6.0 per nm² at 2.07–2.09 Å, Ir–Zr 3.0 per nm² at 2.68–2.72 Å, Ir–Ti 3.0 per nm² at 2.72–2.73 Å", "structure": {"cell_A": [[5.595, 5.769, 0.0], [-5.949, 5.769, 0.0], [0.0, 0.0, 46.08]], "symbols": "O Pb Pb O Zr Ti O O O O O Pb Pb O Zr Ti O O O O O Pb Pb O Zr Ti O O O O O Pb Pb O Zr Ti O O O O O Pb Pb O Zr Ti O O O O O Pb Pb O Zr Ti O O O O O Pb Pb O Zr Ti O O O O O Pb Pb O Zr Ti O O O O O Pb Pb O Zr Ti O O O O O Pb Pb O Zr Ti O O O O Ir Ir Ir Ir Ir Ir Ir Ir Ir Ir Ir Ir Ir Ir Ir Ir Ir Ir Ir Ir Ir Ir Ir Ir Ir Ir Ir Ir Ir Ir Ir Ir Ir Ir Ir Ir Ir Ir Ir Ir Ir Ir Ir Ir Ir Ir Ir Ir Ir Ir Ir Ir Ir Ir Ir Ir Ir Ir Ir Ir Ir Ir Ir", "substrate_atoms": 100, "positions_from_the_learned_potential_A": [[-1.15, 7.33, 7.13], [-1.85, 9.63, 7.23], [1.29, 1.42, 7.16], [1.71, 3.7, 7.26], [-1.45, 6.9, 9.12], [1.47, 4.09, 9.08], [-2.52, 8.63, 9.18], [-0.03, 5.16, 9.02], [2.82, 5.53, 9.05], [0.63, 2.26, 9.22], [1.75, 3.92, 11.09], [-4.52, 7.1, 11.24], [-1.76, 9.86, 11.18], [-1.23, 6.88, 11.21], [1.51, 4.14, 13.17], [-1.45, 7.01, 13.17], [0.11, 5.5, 13.17], [-2.77, 8.28, 13.17], [0.28, 2.45, 13.17], [3.16, 5.42, 13.17], [-1.26, 6.82, 15.12], [-1.7, 10.05, 15.18], [-4.5, 7.16, 15.18], [1.72, 3.93, 15.24], [-1.47, 7.02, 17.19], [1.52, 4.12, 17.19], [-2.87, 8.38, 17.19], [0.2, 5.4, 17.19], [3.07, 5.33, 17.19], [0.36, 2.53, 17.19], [1.72, 3.93, 19.14], [-4.5, 7.16, 19.2], [-1.7, 10.05, 19.2], [-1.26, 6.82, 19.26], [1.53, 4.13, 21.21], [-1.47, 7.02, 21.22], [0.1, 5.48, 21.28], [-2.82, 8.25, 21.14], [0.28, 2.45, 21.14], [3.18, 5.41, 21.24], [-1.6, 6.81, 23.18], [-1.65, 10.01, 23.29], [-4.44, 7.03, 23.0], [1.71, 3.73, 23.27], [-1.4, 7.0, 25.23], [1.5, 4.25, 25.12], [-2.73, 8.57, 25.48], [0.21, 5.5, 24.8], [2.96, 5.49, 24.77], [0.24, 2.74, 25.46], [-0.97, 1.56, 7.13], [-1.67, 3.86, 7.23], [1.12, 7.19, 7.16], [1.54, 9.47, 7.26], [4.32, 6.9, 9.12], [1.3, 9.86, 9.08], [-2.34, 2.86, 9.18], [-0.21, 10.93, 9.02], [-2.96, 5.53, 9.05], [0.45, 8.03, 9.22], [-4.03, 3.92, 11.09], [1.26, 7.1, 11.24], [-1.59, 4.09, 11.18], [-1.05, 1.11, 11.21], [1.33, 9.91, 13.17], [4.32, 7.01, 13.17], [-0.07, 11.27, 13.17], [3.0, 8.28, 13.17], [0.1, 8.22, 13.17], [-2.62, 5.42, 13.17], [4.51, 6.82, 15.12], [-1.53, 4.28, 15.18], [1.27, 7.16, 15.18], [1.54, 9.7, 15.24], [4.31, 7.02, 17.19], [1.34, 9.89, 17.19], [2.9, 8.38, 17.19], [0.03, 11.17, 17.19], [-2.7, 5.33, 17.19], [0.18, 8.3, 17.19], [1.54, 9.7, 19.14], [1.27, 7.16, 19.2], [-1.53, 4.28, 19.2], [4.51, 6.82, 19.26], [1.34, 9.87, 21.21], [-1.27, 1.24, 21.21], [-5.6, 5.54, 21.16], [-2.58, 2.52, 21.24], [0.04, 8.25, 21.21], [-2.6, 5.39, 21.09], [-0.92, 1.09, 23.15], [-1.47, 4.29, 23.16], [1.46, 7.04, 23.32], [-4.02, 4.33, 23.28], [-1.28, 1.28, 25.21], [1.36, 9.76, 25.15], [2.86, 8.38, 24.82], [-0.07, 11.11, 25.41], [-2.65, 5.3, 25.5], [0.12, 8.39, 24.76], [1.6, 8.84, 38.95], [-2.07, 3.07, 37.14], [1.6, 8.84, 35.21], [-2.08, 3.07, 33.29], [1.59, 8.85, 31.38], [-2.05, 3.11, 29.42], [1.59, 8.79, 27.68], [-2.13, 4.99, 38.95], [-0.21, 4.99, 37.14], [-2.14, 4.99, 35.21], [-0.21, 4.99, 33.29], [-2.14, 5.01, 31.37], [-0.24, 4.96, 29.41], [-2.17, 5.01, 27.49], [-0.27, 6.92, 38.95], [1.66, 6.92, 37.14], [-0.27, 6.92, 35.21], [1.65, 6.92, 33.29], [-0.28, 6.92, 31.38], [1.65, 6.92, 29.56], [-0.23, 6.92, 27.7], [3.58, 6.92, 38.95], [-0.09, 1.15, 37.14], [3.58, 6.92, 35.21], [-0.09, 1.15, 33.29], [3.59, 6.91, 31.37], [-0.09, 1.14, 29.45], [3.53, 6.9, 27.76], [-0.15, 3.07, 38.95], [1.77, 3.07, 37.14], [-0.15, 3.07, 35.21], [1.77, 3.07, 33.29], [-0.14, 3.06, 31.37], [1.77, 3.06, 29.45], [-0.14, 3.06, 27.48], [1.72, 4.99, 38.95], [3.64, 4.99, 37.14], [1.71, 4.99, 35.21], [3.64, 4.99, 33.29], [1.72, 4.98, 31.37], [3.7, 4.92, 29.43], [1.73, 5.03, 27.7], [-0.38, 10.76, 38.95], [-4.06, 4.99, 37.14], [-0.39, 10.76, 35.21], [-4.06, 4.99, 33.29], [-0.38, 10.77, 31.37], [-4.06, 5.0, 29.44], [-0.36, 10.79, 27.44], [-4.11, 6.92, 38.95], [-2.19, 6.92, 37.14], [-4.12, 6.92, 35.21], [-2.19, 6.92, 33.29], [-4.11, 6.91, 31.38], [-2.19, 6.91, 29.44], [-4.12, 6.92, 27.67], [-2.25, 8.84, 38.95], [-0.33, 8.84, 37.14], [-2.25, 8.84, 35.21], [-0.33, 8.84, 33.29], [-2.26, 8.82, 31.37], [-0.37, 8.88, 29.41], [-2.3, 8.84, 27.48]], "relaxed_positions_A": [[-1.15, 7.33, 7.13], [-1.85, 9.63, 7.23], [1.29, 1.42, 7.16], [1.71, 3.7, 7.26], [-1.45, 6.9, 9.12], [1.47, 4.09, 9.08], [-2.52, 8.63, 9.18], [-0.03, 5.16, 9.02], [2.82, 5.53, 9.05], [0.63, 2.26, 9.22], [1.75, 3.92, 11.09], [-4.52, 7.1, 11.24], [-1.76, 9.86, 11.18], [-1.23, 6.88, 11.21], [1.51, 4.14, 13.17], [-1.45, 7.01, 13.17], [0.11, 5.5, 13.17], [-2.77, 8.28, 13.17], [0.28, 2.45, 13.17], [3.16, 5.42, 13.17], [-1.26, 6.82, 15.12], [-1.7, 10.05, 15.18], [-4.5, 7.16, 15.18], [1.72, 3.93, 15.24], [-1.47, 7.02, 17.19], [1.52, 4.12, 17.19], [-2.87, 8.38, 17.19], [0.2, 5.4, 17.19], [3.07, 5.33, 17.19], [0.36, 2.53, 17.19], [1.72, 3.93, 19.14], [-4.5, 7.16, 19.2], [-1.7, 10.05, 19.2], [-1.26, 6.82, 19.26], [1.53, 4.12, 21.21], [-1.47, 7.02, 21.21], [0.1, 5.48, 21.32], [-2.83, 8.24, 21.14], [0.27, 2.47, 21.13], [3.17, 5.42, 21.26], [-1.64, 6.8, 23.17], [-1.62, 10.01, 23.3], [-4.4, 7.02, 23.03], [1.69, 3.71, 23.27], [-1.38, 7.02, 25.21], [1.5, 4.25, 25.11], [-2.77, 8.56, 25.5], [0.18, 5.49, 24.77], [2.94, 5.5, 24.76], [0.2, 2.77, 25.51], [-0.97, 1.56, 7.13], [-1.67, 3.86, 7.23], [1.12, 7.19, 7.16], [1.54, 9.47, 7.26], [4.32, 6.9, 9.12], [1.3, 9.86, 9.08], [-2.34, 2.86, 9.18], [-0.21, 10.93, 9.02], [-2.96, 5.53, 9.05], [0.45, 8.03, 9.22], [-4.03, 3.92, 11.09], [1.26, 7.1, 11.24], [-1.59, 4.09, 11.18], [-1.05, 1.11, 11.21], [1.33, 9.91, 13.17], [4.32, 7.01, 13.17], [-0.07, 11.27, 13.17], [3.0, 8.28, 13.17], [0.1, 8.22, 13.17], [-2.62, 5.42, 13.17], [4.51, 6.82, 15.12], [-1.53, 4.28, 15.18], [1.27, 7.16, 15.18], [1.54, 9.7, 15.24], [4.31, 7.02, 17.19], [1.34, 9.89, 17.19], [2.9, 8.38, 17.19], [0.03, 11.17, 17.19], [-2.7, 5.33, 17.19], [0.18, 8.3, 17.19], [1.54, 9.7, 19.14], [1.27, 7.16, 19.2], [-1.53, 4.28, 19.2], [4.51, 6.82, 19.26], [1.34, 9.88, 21.2], [-1.26, 1.24, 21.21], [-5.61, 5.54, 21.17], [-2.59, 2.51, 21.26], [0.03, 8.26, 21.23], [-2.61, 5.4, 21.07], [-0.92, 1.1, 23.16], [-1.43, 4.29, 23.14], [1.45, 7.01, 23.27], [-4.02, 4.41, 23.28], [-1.27, 1.25, 25.21], [1.42, 9.72, 25.11], [2.83, 8.41, 24.83], [-0.11, 11.13, 25.47], [-2.71, 5.36, 25.54], [0.09, 8.42, 24.72], [1.52, 8.88, 38.99], [-2.16, 3.11, 37.17], [1.51, 8.88, 35.25], [-2.16, 3.11, 33.33], [1.51, 8.89, 31.4], [-2.14, 3.14, 29.45], [1.5, 8.85, 27.7], [-2.21, 5.03, 38.99], [-0.29, 5.03, 37.17], [-2.22, 5.03, 35.25], [-0.3, 5.03, 33.33], [-2.23, 5.04, 31.4], [-0.32, 5.01, 29.44], [-2.25, 5.04, 27.53], [-0.35, 6.95, 38.99], [1.57, 6.95, 37.17], [-0.35, 6.95, 35.25], [1.57, 6.96, 33.33], [-0.36, 6.96, 31.4], [1.56, 6.96, 29.55], [-0.33, 6.96, 27.73], [3.5, 6.95, 38.99], [-0.18, 1.18, 37.17], [3.49, 6.95, 35.25], [-0.18, 1.19, 33.33], [3.5, 6.95, 31.4], [-0.17, 1.18, 29.48], [3.46, 6.95, 27.75], [-0.23, 3.11, 38.99], [1.69, 3.11, 37.17], [-0.24, 3.11, 35.25], [1.69, 3.11, 33.33], [-0.23, 3.1, 31.4], [1.69, 3.11, 29.48], [-0.21, 3.1, 27.53], [1.63, 5.03, 38.99], [3.56, 5.03, 37.17], [1.63, 5.03, 35.25], [3.55, 5.03, 33.33], [1.63, 5.03, 31.4], [3.6, 4.99, 29.45], [1.64, 5.06, 27.71], [-0.47, 10.8, 38.99], [-4.14, 5.03, 37.17], [-0.47, 10.8, 35.25], [-4.14, 5.03, 33.33], [-0.47, 10.81, 31.4], [-4.15, 5.03, 29.47], [-0.44, 10.81, 27.49], [-4.2, 6.95, 38.99], [-2.28, 6.95, 37.17], [-4.2, 6.95, 35.25], [-2.28, 6.96, 33.33], [-4.2, 6.95, 31.4], [-2.28, 6.96, 29.48], [-4.2, 6.96, 27.69], [-2.33, 8.88, 38.99], [-0.41, 8.88, 37.17], [-2.34, 8.88, 35.25], [-0.41, 8.88, 33.33], [-2.34, 8.87, 31.4], [-0.45, 8.92, 29.44], [-2.38, 8.88, 27.51]], "largest_force_eV_per_A": 0.04}, "notes_on_the_results": {"warnings": ["The comparison with measurements had no search of the whole zone, and took every spin–orbit shift from r²SCAN, so it doesn't test how the edges of Pb₂ZrTiO₆ are found here."]}, "run_times": ["structure search with the learned potential PET-MAD and D3 (163 atoms): 429 s on 16 vCPUs (AMD EPYC).", "r²SCAN+rVV10 potentials and edges of a bulk crystal in our DFT code (10 atoms): 7 s on 16 vCPUs (AMD EPYC).", "HSE06 band edges of a bulk crystal in our DFT code (10 atoms): 39 s on 16 vCPUs (Intel Xeon).", "r²SCAN+rVV10 relaxation of a slab in our DFT code, 5 runs (63 to 163 atoms): 45 to 732 s each on 16 vCPUs (Intel Xeon).", "r²SCAN+rVV10 single point of a slab in our DFT code, 2 runs (163 atoms): 216 to 509 s each on 60 vCPUs (Intel Xeon).", "r²SCAN+rVV10 single point of a slab in our DFT code, 3 runs (63 to 100 atoms): 67 to 112 s each on 16 vCPUs (Intel Xeon).", "HSE06 band edges of Pb₂ZrTiO₆, at listed points and over the zone, in our DFT code (10 atoms): 21 s on 16 vCPUs (AMD EPYC).", "HSE06 band edges of Pb₂ZrTiO₆ over the zone, without and with spin–orbit coupling, each started from r²SCAN, in our DFT code (10 atoms): 351 s on 16 vCPUs (Intel Xeon)."]}